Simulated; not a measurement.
{"reaction": "SiH(OCH3)3 + H2 → SiH2(OCH3)2 + CH3OH", "what": "Hydrogenolysis in the gas: one H of H2 takes the place of CH3O on Si, and that leaves with the other.", "about": "One reaction of two uncharged molecules in the gas. The first is a precursor for atomic layer or chemical vapour deposition, a fragment of one or the product of its earlier exchanges, and the other a co-reactant, etchant, by-product or radical that it may meet. Such reactions run where doses overlap, and are only analogues of those on a surface. The reaction was listed by rule, so the same pair may react faster in another way, and its molecules may never have been made. Each is taken as a monomer, though some, such as BH3 and many of Al's, dimerise. Formulas show which atoms are joined, and no multiple bonds.", "method": {"program": "PySCF 2.15.1, in Gaussian basis sets with density fitting. Elements beyond Kr have scalar-relativistic core potentials, and lighter ones no relativity.", "search": "The learned potential OrbMol-v2 searched each molecule's shapes, conformers and spins. It sought the path from random guesses with the bonds half made, and by drawing the free molecules together, and followed each saddle down on both sides. Isomers of one complex are taken to interconvert freely.", "structures": "The lowest few forms of each molecule and the lowest path's saddles were relaxed in ωB97X-D3(BJ), in def2-TZVP with def2-SVP on C and H. So were that path's intermediates, and the reactants' complex and the deepest one where the potential binds them by over 34 kJ/mol, in one whole spin. That functional also gave the harmonic vibrations (by finite differences), the dipoles, the Mayer bond orders and the Hirshfeld charges, whose free atoms are spherical, spin-restricted Hartree–Fock ones.", "energies": "Single points on those structures in def2-TZVPD, with no counterpoise correction. ωB97M-V is the main method, and each molecule has the spin that is lowest in it. Open shells are unrestricted, and so is a singlet saddle, pair's complex or molecule with a partly filled d shell, where ωB97X-D3(BJ) finds that lower. Those states were tested for stability only in that functional, from which the others start. The d⁰ molecules of Cr, Ru and Os were tested too, unless a doubt says otherwise, but are taken as open shells only where all four functionals prefer that by 8 kJ/mol or more, since exact exchange favours it. Other singlet molecules are restricted and untested. r²SCAN has no exact exchange, and usually puts barriers too low. Spin–orbit coupling is left out, but for the levels of free O, OH and halogen atoms, which are from separate first-order PBE0 runs in our DFT code.", "CCSD(T)": "On restricted Hartree–Fock orbitals with a frozen core, in def2-TZVPP, plus MP2's change on going to def2-QZVPP. It isn't extrapolated to a complete basis. Transition metals' outer s and p shells, and the d shells of Ga to Br and In to I, are correlated in these valence bases with no counterpoise correction, which overbinds their saddles and complexes (by up to 26 kJ/mol, or 39%, in a few tests in MP2).", "thermal_terms": "Ideal gases at 1 bar, of rigid rotors with unscaled harmonic vibrations, each in one conformer. The entropy of modes under about 100 cm⁻¹ is damped by Grimme's formula. All the methods share these terms.", "rates": "Transition-state theory from the free reactants over each saddle, with Eckart's tunnelling. That is in series with their meeting, as hard spheres 5 Å across, and with the products' parting, by detailed balance with such a meeting (or for a single product, with its falling apart at kT/h). They're forward rates, in the limit of high pressure, with any complex in a steady state. An error of 10 kJ/mol changes one eightfold at 300 °C. The shared entropies' error can be tenfold too, and isn't in the spread."}, "known_errors": ["Against measurements on small molecules, ωB97M-V missed three of our five marks. Its reaction enthalpies are off by 7 kJ/mol on average (8%) in 27 cases with no transition metal, which passed, and by 20 (24%) in 14 with one, which missed. Its 16 rates of abstraction are off threefold on average, which passed. Its 12 other rates are off twentyfold, and their changes between like cases by 106%, which missed. The worst are its only two of transition metals: Ti(NMe2)4 with NH3 is ten million times too slow, for no known reason, and Fe(CO)4 with H2, which changes spin, 20,000 times too fast. Its 20 activation energies are off by 7 kJ/mol (42%), which missed. In that order CCSD(T), which lacks that Ti case, is off by 6%, 16%, elevenfold, eightfold and 21%. Four more cases have no calculated rate. Nearly all the rates are of silanes and germanes, and none is of Mo, W, Ru, Rh or Ir, nor of an exchange between centres, a silylation, an addition to an oxo or a transfer of O.", "In 47 random cases with a rate, most of them small, a separate search from other random starts gave one over ten times higher in 1 (2%), by 300,000 times, and over ten times lower in 2.", "DFT refines only the potential's lowest saddle for a stage, unless that fails. "], "molecules": {"SiH(OCH3)3": {"spin": "singlet", "reacting_bonds": ["Si–O 1.63 Å, order 1.19"], "charges_e": ["Si +0.50"], "dipole_D": 1.43, "symmetry_number": 1}, "H2": {"spin": "singlet", "reacting_bonds": ["H–H 0.76 Å, order 1.00"], "dipole_D": 0.0, "symmetry_number": 2}, "SiH2(OCH3)2": {"spin": "singlet", "reacting_bonds": ["Si–H 1.48 Å, order 0.95"], "charges_e": ["Si +0.44"], "dipole_D": 1.22, "symmetry_number": 2}, "CH3OH": {"spin": "singlet", "reacting_bonds": ["H–O 0.96 Å, order 0.98"], "dipole_D": 1.78, "symmetry_number": 1}}, "reaction_enthalpy_at_298_K_kJ_mol": {"ωB97M-V": 112.1, "PW6B95-D3(BJ)": 110.3, "PBE0-D3(BJ)": 103.7, "r²SCAN-D4": 116.9, "CCSD(T)": 112.5, "range": "13.2 kJ/mol, 12% of their mean size", "signs": "agree"}, "of_which_zero_point_kJ_mol": 17.4, "reaction_entropy_at_298_K_J_mol_K": 38.3, "ωB97M-V_reaction_free_energy_at_1_bar_kJ_mol": {"100 °C": 97.3, "200 °C": 93.0, "300 °C": 88.9, "400 °C": 84.9}, "paths": [{"whole_spin": "singlet", "tries": 160, "path": "The lowest found. A lower one may exist.", "stages": [{"saddle_between": "the reactants' complex and the products' complex, by descents on the potential, whose saddle is like this one", "imaginary_mode_cm-1": "1141i", "enthalpy_over_the_free_reactants_at_298_K_kJ_mol": {"ωB97M-V": 216.2, "PW6B95-D3(BJ)": 213.9, "PBE0-D3(BJ)": 200.1, "r²SCAN-D4": 207.0, "CCSD(T)": 224.6, "range": "24.5 kJ/mol, 12% of their mean size", "signs": "agree"}, "of_which_zero_point_kJ_mol": 13.4, "entropy_at_298_K_J_mol_K": -130.4, "parting": ["Si–O 1.85 Å, order 0.64", "H–H 1.14 Å, order 0.38"], "forming": ["Si–H 1.81 Å, order 0.49", "H–O 1.13 Å, order 0.53"], "other_bonds_between_the_two": ["Si–H 1.92 Å, order 0.15"], "charge_on_the_first_reactants_atoms_e": -0.01, "structure_Å": "C 0.00 0.00 0.00; H 0.25 0.48 0.96; H 0.89 0.03 -0.64; H -0.81 0.58 -0.48; O -0.37 -1.35 0.20; Si -1.86 -2.00 0.37; H -1.47 -3.41 0.61; O -2.80 -1.77 1.70; C -3.33 -0.56 2.19; H -2.61 -0.07 2.86; H -3.59 0.13 1.38; H -4.24 -0.79 2.77; O -2.82 -2.45 -1.15; C -3.85 -3.45 -1.08; H -4.66 -3.12 -0.41; H -4.24 -3.63 -2.09; H -3.40 -4.37 -0.68; H -3.02 -1.35 -1.01; H -2.58 -0.52 -0.37"}]}], "rates": {"°C": [100, 200, 300, 400], "log10_rate_constant_cm3_per_molecule_and_s": {"ωB97M-V": [-43.0, -36.6, -32.4, -29.4], "PW6B95-D3(BJ)": [-42.7, -36.4, -32.2, -29.3], "PBE0-D3(BJ)": [-40.8, -34.9, -31.0, -28.2], "r²SCAN-D4": [-41.8, -35.6, -31.6, -28.7], "CCSD(T)": [-44.2, -37.6, -33.2, -30.1], "range": [3.4, 2.7, 2.2, 1.9]}, "ωB97M-V_log10_chance_per_collision": [-34.2, -27.9, -23.7, -20.8], "ωB97M-V_limited_at_300_°C_by": "a saddle", "ωB97M-V_tunnelling_factor_at_the_highest_saddle": [2.6, 1.7, 1.4, 1.3]}, "run_times": ["search over shapes, conformers and spins, with the learned potential OrbMol-v2, 4 runs (2 to 17 atoms): 12 to 47 s each on 4 vCPUs (AMD EPYC, Intel Xeon).", "ωB97X-D3(BJ) relaxations and vibrations, and single points in four functionals, in PySCF, 2 runs (13 to 17 atoms): 249 to 657 s each on 8 vCPUs (Intel Xeon).", "ωB97X-D3(BJ) relaxations and vibrations, and single points in four functionals, in PySCF, 2 runs (2 to 6 atoms): 8 to 31 s each on 4 vCPUs (AMD EPYC).", "search for a reaction's path, with the learned potential OrbMol-v2, 2 runs (19 atoms): 536 to 602 s each on 16 vCPUs (AMD EPYC).", "ωB97X-D3(BJ) saddle search and vibrations, and single points in four functionals, in PySCF (19 atoms): 606 s on 8 vCPUs (AMD EPYC).", "CCSD(T) in a triple-zeta basis, and MP2 in that and a quadruple-zeta one, in PySCF, 2 runs (17 to 19 atoms): 2,056 to 4,975 s each on 16 vCPUs (AMD EPYC, Intel Xeon).", "CCSD(T) in a triple-zeta basis, and MP2 in that and a quadruple-zeta one, in PySCF, 2 runs (2 to 6 atoms): 4 to 21 s each on 4 vCPUs (AMD EPYC).", "CCSD(T) in a triple-zeta basis, and MP2 in that and a quadruple-zeta one, in PySCF (13 atoms): 562 s on 8 vCPUs (AMD EPYC)."]}